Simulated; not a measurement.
{"series": "Thermal ALD on IrAl(110) from Ir(EtCp)(cod)", "what_changes": "the co-reactant", "about": "These values are gathered from the members' own records, and the series may have further members that aren't given here. A pair of members is compared in the methods that have both. The methods disagree on it if two put it in opposite orders, each by more than any stated margin, and it's otherwise too close to tell if one is within that margin. Signs are counted likewise. A percentage is null where the mean size is within the margin. Agreement between methods doesn't show that they're right.", "quantities": [{"quantity": "the lowest temperature at which the film grows, limited or not, in K", "methods_and_checks": ["Our own mean-field simulations of thermal ALD on one face of the film, every 25 °C from 50 to 650 °C, with rate constants from plane-wave DFT: rev-vdW-DF2's structures and vibrations, and each functional's single points. Doses are 10 Pa of the precursor for 2 s and 100 Pa of each co-reactant for 10 s. optB88-vdW is close kin to rev-vdW-DF2, and RPBE has no dispersion, which can give a molecule a false barrier to landing. The model has only the film's own surface and buries free carbon only where a quantity says so, so it can miss the decomposition that ends a real window. It assumes that by-products never return, so that an uphill cycle can run, that a dose of Si or B limits itself, and that just one layer of a compound film can react in a cycle, and mixes freely. It also assumes that H and a co-reactant's own species don't crowd the precursor's, though in DFT's layers they do. Many windows rest on that, so a note gives rev-vdW-DF2's value with shared crowding where it differs. Each cycle has its own list of steps, whose choice can change a carbon-bearing precursor's growth hundreds of times, and decide whether there is any. A full layer can jam, since a step's products need their whole size in it, which can give a false lack of growth. Growth can be very sensitive to those sizes: making one residue 7% smaller cut one cycle's a hundredfold, and giving fragments that differ only in H their own sizes, in place of one, moved some onsets by over 200 K, in several functionals alike. Growth counts as the film's where it's near its composition, the precursor doesn't go on depositing with its residues, and no one foreign solid stays favoured, with over one atom a nm² of its foreign elements on the face, through all the doses (in unlimited growth, the precursor's) of the last cycle, or of most of the last ones where they swing. One usually is after some dose, so a real film may be impure. Growth doesn't count as self-limited where a longer dose of the precursor, or of a co-reactant with Al or Zn, was found to raise the deposit steeply, to several layers. All four functionals put every checked deposition from a halide, a carbonyl or RuO4 too far uphill, by about half of its enthalpy's mean size, so a lack of growth, or etching, may be false even where they agree. This model missed our pass mark against published processes (70% of each outcome right, and temperatures within 50 K, better than guessing their median and 75% in order). So did an earlier version, whose cases guided its changes. It ran at its own doses, on flat faces, and is fitted to no case, but wasn't built blind to any. Growth counted, self-limited or not, at any temperature that the paper tried, unless one foreign solid stayed favoured. The figures are rev-vdW-DF2's. Its new cases are too few for a pass. Of 6 processes that grew the metal, it grew it in 3, but all of those are just old cases with one more dose. In 6 that grew an oxide or a nitride, it grew no metal, but nothing else either. For 7 precursors, its temperatures of decomposition were a mean 219 K from the published ones (42% of the absolute temperature; +162 K with its sign), or 120 K (23%; +40 K) if their carbon can become graphite, against 85 K for guessing their median. Many of the published ones are only upper bounds, and one is disputed. On the old cases, which are no test of the changes, it grew the metal in 19 of the 24 that did (RPBE in 4, and rev-vdW-DF2 in 2 if every adsorbate crowds every other), and wrongly in 3 of the 11 that didn't. It was off by 78 K (16%; +58 K) in 18 lowest reported temperatures of growth, against 47 K for guessing, and by 267 K (50%; +255 K) in 8 of decomposition, or 126 K (24%; +37 K) with graphite, against 86 K. Temperatures outside 50 to 650 °C count as those ends, and without graphite 9 of the 15 precursors didn't decompose below 650 °C. Most of the processes that grew the metal burn the ligands of Ru, Rh or Ir, and none confirms the model's growth from a chloride, or of a silicide or an aluminide. The model also missed our pass mark on published processes for Co, Cu, Ni, Pt, W and four nitrides, with no silicide or aluminide among them. They were listed beforehand, but the model was then changed after runs on closely related cycles, and a few weren't calculated. In rev-vdW-DF2 it grew the metal in 13 of 15 that did (7 if every adsorbate crowds every other, and 4 in RPBE), though two of those were only a Cu precursor's own decomposition. The count stayed at 13 until more of nitrogen's steps were added, which made it 14, but that came after these results had been seen, so the gain is no test. It grew the metal in just 2 of 12 more that had been set aside as poorer tests. It grew a conducting nitride in 2 of 10 that did, and only from 450 °C. Of 28 that gave an oxide, another nitride or nothing, it wrongly grew the conductor in 11 (4 with that crowding), and nothing in 14. With O₂ or O₃ as the only co-reactant, all 12 processes of Co, Cu, Ni and W really gave oxides, but it gave the metal in 7. It was off by a mean 122 K (23% of the absolute temperature; +89 K with its sign) in 11 lowest reported temperatures of growth, most of all on the nitrides, against 79 K for guessing their median. In 11 temperatures of decomposition, many only bounds and none on Cu or Ni, it was off by 264 K (51%; +264 K), or 135 K (26%; +84 K) with graphite, against 66 K. Those figures count as 650 °C the 2 that didn't grow below that, and the 7 that didn't decompose (1 with graphite)."], "members": [{"member": "Al(C2H5)3", "note": "None up to 923 K in rev-vdW-DF2, r²SCAN+rVV10, optB88-vdW and RPBE. The precursor's carbon has no sink in the model's main runs, so any that stays shuts the face, and limits the growth by assumption. A lack of deposition by the precursor alone, or a window's upper end, is therefore no sign that it's stable. In the other limit, if its carbon can also become graphite with no barrier, which may be too easy, the precursor alone first goes on depositing at 400 °C in rev-vdW-DF2. Only bare C atoms and chains become graphite, so any other fragments can jam the face, and delay that by over 100 K."}, {"member": "Al(CH3)2Cl and then H2", "note": "None up to 923 K in rev-vdW-DF2, optB88-vdW and RPBE. The precursor's carbon has no sink in the model's main runs, so any that stays shuts the face, and limits the growth by assumption. A lack of deposition by the precursor alone, or a window's upper end, is therefore no sign that it's stable. In the other limit, if its carbon can also become graphite with no barrier, which may be too easy, the precursor alone first goes on depositing at 400 °C in rev-vdW-DF2. Only bare C atoms and chains become graphite, so any other fragments can jam the face, and delay that by over 100 K. Near or below the simulated amounts of AlCl*, DFT's layers rebuild the face or react, so their saturation is unsure, and a real face may go on reacting.", "r²SCAN+rVV10": 798.0}, {"member": "Al(CH3)3", "note": "None up to 923 K in rev-vdW-DF2, r²SCAN+rVV10, optB88-vdW and RPBE. The precursor's carbon has no sink in the model's main runs, so any that stays shuts the face, and limits the growth by assumption. A lack of deposition by the precursor alone, or a window's upper end, is therefore no sign that it's stable. In the other limit, if its carbon can also become graphite with no barrier, which may be too easy, the precursor alone first goes on depositing at 400 °C in rev-vdW-DF2. Only bare C atoms and chains become graphite, so any other fragments can jam the face, and delay that by over 100 K."}, {"member": "Al(CH3)3 and then H2", "note": "None up to 923 K in rev-vdW-DF2, r²SCAN+rVV10, optB88-vdW and RPBE. The precursor's carbon has no sink in the model's main runs, so any that stays shuts the face, and limits the growth by assumption. A lack of deposition by the precursor alone, or a window's upper end, is therefore no sign that it's stable. In the other limit, if its carbon can also become graphite with no barrier, which may be too easy, the precursor alone first goes on depositing at 400 °C in rev-vdW-DF2. Only bare C atoms and chains become graphite, so any other fragments can jam the face, and delay that by over 100 K. Growth counts as self-limited at 550 to 625 °C in r²SCAN+rVV10, but may not be saturated, since at up to 100 K less the deposit rises steeply with a longer dose."}, {"member": "Al(CH3CH(CH2)CH3)3", "note": "None up to 923 K in rev-vdW-DF2, r²SCAN+rVV10, optB88-vdW and RPBE. The precursor's carbon has no sink in the model's main runs, so any that stays shuts the face, and limits the growth by assumption. A lack of deposition by the precursor alone, or a window's upper end, is therefore no sign that it's stable. In the other limit, if its carbon can also become graphite with no barrier, which may be too easy, the precursor alone first goes on depositing at 400 °C in rev-vdW-DF2. Only bare C atoms and chains become graphite, so any other fragments can jam the face, and delay that by over 100 K."}, {"member": "Al(N(CH3)2)3 and then H2", "note": "None up to 923 K in rev-vdW-DF2, r²SCAN+rVV10, optB88-vdW and RPBE. The precursor's carbon has no sink in the model's main runs, so any that stays shuts the face, and limits the growth by assumption. A lack of deposition by the precursor alone, or a window's upper end, is therefore no sign that it's stable. In the other limit, if its carbon can also become graphite with no barrier, which may be too easy, the precursor alone first goes on depositing at 400 °C in rev-vdW-DF2. Only bare C atoms and chains become graphite, so any other fragments can jam the face, and delay that by over 100 K."}, {"member": "AlCl3 and then H2", "note": "None up to 923 K in optB88-vdW and RPBE. With shared crowding, none. The cycles already deposit from 748 K in r²SCAN+rVV10 (solid C) and 698 K in optB88-vdW (solid C), and only the favouring of that solid keeps this from counting. How much of it would form wasn't calculated. At 425 °C rev-vdW-DF2 favours solid C after Ir(EtCp)(cod), by 0.88 eV an atom; and C after AlCl3, by 1.00 eV an atom. The model keeps such atoms on top, for another dose to remove, so a real film may be less pure, or that solid. The precursor's carbon has no sink in the model's main runs, so any that stays shuts the face, and limits the growth by assumption. A lack of deposition by the precursor alone, or a window's upper end, is therefore no sign that it's stable. In the other limit, if its carbon can also become graphite with no barrier, which may be too easy, the precursor alone first goes on depositing at 400 °C in rev-vdW-DF2. Only bare C atoms and chains become graphite, so any other fragments can jam the face, and delay that by over 100 K.", "rev-vdW-DF2": 698.0, "r²SCAN+rVV10": 773.0}, {"member": "AlH(CH3)2", "note": "None up to 923 K in rev-vdW-DF2, r²SCAN+rVV10, optB88-vdW and RPBE. The precursor's carbon has no sink in the model's main runs, so any that stays shuts the face, and limits the growth by assumption. A lack of deposition by the precursor alone, or a window's upper end, is therefore no sign that it's stable. In the other limit, if its carbon can also become graphite with no barrier, which may be too easy, the precursor alone first goes on depositing at 400 °C in rev-vdW-DF2. Only bare C atoms and chains become graphite, so any other fragments can jam the face, and delay that by over 100 K."}, {"member": "AlH3(N(CH3)3)", "note": "None up to 923 K in rev-vdW-DF2, r²SCAN+rVV10, optB88-vdW and RPBE. The precursor's carbon has no sink in the model's main runs, so any that stays shuts the face, and limits the growth by assumption. A lack of deposition by the precursor alone, or a window's upper end, is therefore no sign that it's stable. In the other limit, if its carbon can also become graphite with no barrier, which may be too easy, the precursor alone first goes on depositing at 400 °C in rev-vdW-DF2. Only bare C atoms and chains become graphite, so any other fragments can jam the face, and delay that by over 100 K."}, {"member": "AlI3 and then H2", "note": "None up to 923 K in RPBE. With shared crowding, 898 K. The cycles already deposit from 748 K in r²SCAN+rVV10 (solid C) and 698 K in optB88-vdW (solid C), and only the favouring of that solid keeps this from counting. How much of it would form wasn't calculated. At 425 °C rev-vdW-DF2 favours solid C after Ir(EtCp)(cod), by 0.88 eV an atom; and C after AlI3, by 0.99 eV an atom. The model keeps such atoms on top, for another dose to remove, so a real film may be less pure, or that solid. The precursor's carbon has no sink in the model's main runs, so any that stays shuts the face, and limits the growth by assumption. A lack of deposition by the precursor alone, or a window's upper end, is therefore no sign that it's stable. In the other limit, if its carbon can also become graphite with no barrier, which may be too easy, the precursor alone first goes on depositing at 400 °C in rev-vdW-DF2. Only bare C atoms and chains become graphite, so any other fragments can jam the face, and delay that by over 100 K.", "rev-vdW-DF2": 698.0, "r²SCAN+rVV10": 773.0, "optB88-vdW": 773.0}], "agreement": {"margin": 25.0, "all methods": {"on_each_member's_sign": {"agree": 2, "disagree": 0}, "on_each_pair's_order": {"agree": 0, "disagree": 0, "too_close_to_tell": 1}}, "rev-vdW-DF2 against r²SCAN+rVV10": {"on_each_member's_sign": {"agree": 2, "disagree": 0}, "on_each_pair's_order": {"agree": 0, "disagree": 0, "too_close_to_tell": 1}, "mean_difference": -75.0, "mean_absolute_difference_as_percent_of_the_mean_size": 9.7, "mean_absolute_difference_in_changes_between_members_as_percent_of_their_mean_size": null}}}, {"quantity": "the width of the film's window of self-limited growth up to 400 °C, in K (25 for each temperature in it)", "methods_and_checks": ["Our own mean-field simulations of thermal ALD on one face of the film, every 25 °C from 50 to 650 °C, with rate constants from plane-wave DFT: rev-vdW-DF2's structures and vibrations, and each functional's single points. Doses are 10 Pa of the precursor for 2 s and 100 Pa of each co-reactant for 10 s. optB88-vdW is close kin to rev-vdW-DF2, and RPBE has no dispersion, which can give a molecule a false barrier to landing. The model has only the film's own surface and buries free carbon only where a quantity says so, so it can miss the decomposition that ends a real window. It assumes that by-products never return, so that an uphill cycle can run, that a dose of Si or B limits itself, and that just one layer of a compound film can react in a cycle, and mixes freely. It also assumes that H and a co-reactant's own species don't crowd the precursor's, though in DFT's layers they do. Many windows rest on that, so a note gives rev-vdW-DF2's value with shared crowding where it differs. Each cycle has its own list of steps, whose choice can change a carbon-bearing precursor's growth hundreds of times, and decide whether there is any. A full layer can jam, since a step's products need their whole size in it, which can give a false lack of growth. Growth can be very sensitive to those sizes: making one residue 7% smaller cut one cycle's a hundredfold, and giving fragments that differ only in H their own sizes, in place of one, moved some onsets by over 200 K, in several functionals alike. Growth counts as the film's where it's near its composition, the precursor doesn't go on depositing with its residues, and no one foreign solid stays favoured, with over one atom a nm² of its foreign elements on the face, through all the doses (in unlimited growth, the precursor's) of the last cycle, or of most of the last ones where they swing. One usually is after some dose, so a real film may be impure. Growth doesn't count as self-limited where a longer dose of the precursor, or of a co-reactant with Al or Zn, was found to raise the deposit steeply, to several layers. All four functionals put every checked deposition from a halide, a carbonyl or RuO4 too far uphill, by about half of its enthalpy's mean size, so a lack of growth, or etching, may be false even where they agree. This model missed our pass mark against published processes (70% of each outcome right, and temperatures within 50 K, better than guessing their median and 75% in order). So did an earlier version, whose cases guided its changes. It ran at its own doses, on flat faces, and is fitted to no case, but wasn't built blind to any. Growth counted, self-limited or not, at any temperature that the paper tried, unless one foreign solid stayed favoured. The figures are rev-vdW-DF2's. Its new cases are too few for a pass. Of 6 processes that grew the metal, it grew it in 3, but all of those are just old cases with one more dose. In 6 that grew an oxide or a nitride, it grew no metal, but nothing else either. For 7 precursors, its temperatures of decomposition were a mean 219 K from the published ones (42% of the absolute temperature; +162 K with its sign), or 120 K (23%; +40 K) if their carbon can become graphite, against 85 K for guessing their median. Many of the published ones are only upper bounds, and one is disputed. On the old cases, which are no test of the changes, it grew the metal in 19 of the 24 that did (RPBE in 4, and rev-vdW-DF2 in 2 if every adsorbate crowds every other), and wrongly in 3 of the 11 that didn't. It was off by 78 K (16%; +58 K) in 18 lowest reported temperatures of growth, against 47 K for guessing, and by 267 K (50%; +255 K) in 8 of decomposition, or 126 K (24%; +37 K) with graphite, against 86 K. Temperatures outside 50 to 650 °C count as those ends, and without graphite 9 of the 15 precursors didn't decompose below 650 °C. Most of the processes that grew the metal burn the ligands of Ru, Rh or Ir, and none confirms the model's growth from a chloride, or of a silicide or an aluminide. The model also missed our pass mark on published processes for Co, Cu, Ni, Pt, W and four nitrides, with no silicide or aluminide among them. They were listed beforehand, but the model was then changed after runs on closely related cycles, and a few weren't calculated. In rev-vdW-DF2 it grew the metal in 13 of 15 that did (7 if every adsorbate crowds every other, and 4 in RPBE), though two of those were only a Cu precursor's own decomposition. The count stayed at 13 until more of nitrogen's steps were added, which made it 14, but that came after these results had been seen, so the gain is no test. It grew the metal in just 2 of 12 more that had been set aside as poorer tests. It grew a conducting nitride in 2 of 10 that did, and only from 450 °C. Of 28 that gave an oxide, another nitride or nothing, it wrongly grew the conductor in 11 (4 with that crowding), and nothing in 14. With O₂ or O₃ as the only co-reactant, all 12 processes of Co, Cu, Ni and W really gave oxides, but it gave the metal in 7. It was off by a mean 122 K (23% of the absolute temperature; +89 K with its sign) in 11 lowest reported temperatures of growth, most of all on the nitrides, against 79 K for guessing their median. In 11 temperatures of decomposition, many only bounds and none on Cu or Ni, it was off by 264 K (51%; +264 K), or 135 K (26%; +84 K) with graphite, against 66 K. Those figures count as 650 °C the 2 that didn't grow below that, and the 7 that didn't decompose (1 with graphite)."], "members": [{"member": "Al(C2H5)3", "note": "The precursor's carbon has no sink in the model's main runs, so any that stays shuts the face, and limits the growth by assumption. A lack of deposition by the precursor alone, or a window's upper end, is therefore no sign that it's stable. In the other limit, if its carbon can also become graphite with no barrier, which may be too easy, the precursor alone first goes on depositing at 400 °C in rev-vdW-DF2. Only bare C atoms and chains become graphite, so any other fragments can jam the face, and delay that by over 100 K.", "rev-vdW-DF2": 0.0, "r²SCAN+rVV10": 0.0, "optB88-vdW": 0.0, "RPBE": 0.0}, {"member": "Al(CH3)2Cl and then H2", "note": "The precursor's carbon has no sink in the model's main runs, so any that stays shuts the face, and limits the growth by assumption. A lack of deposition by the precursor alone, or a window's upper end, is therefore no sign that it's stable. In the other limit, if its carbon can also become graphite with no barrier, which may be too easy, the precursor alone first goes on depositing at 400 °C in rev-vdW-DF2. Only bare C atoms and chains become graphite, so any other fragments can jam the face, and delay that by over 100 K. Near or below the simulated amounts of AlCl*, DFT's layers rebuild the face or react, so their saturation is unsure, and a real face may go on reacting.", "rev-vdW-DF2": 0.0, "r²SCAN+rVV10": 0.0, "optB88-vdW": 0.0, "RPBE": 0.0}, {"member": "Al(CH3)3", "note": "The precursor's carbon has no sink in the model's main runs, so any that stays shuts the face, and limits the growth by assumption. A lack of deposition by the precursor alone, or a window's upper end, is therefore no sign that it's stable. In the other limit, if its carbon can also become graphite with no barrier, which may be too easy, the precursor alone first goes on depositing at 400 °C in rev-vdW-DF2. Only bare C atoms and chains become graphite, so any other fragments can jam the face, and delay that by over 100 K.", "rev-vdW-DF2": 0.0, "r²SCAN+rVV10": 0.0, "optB88-vdW": 0.0, "RPBE": 0.0}, {"member": "Al(CH3)3 and then H2", "note": "The precursor's carbon has no sink in the model's main runs, so any that stays shuts the face, and limits the growth by assumption. A lack of deposition by the precursor alone, or a window's upper end, is therefore no sign that it's stable. In the other limit, if its carbon can also become graphite with no barrier, which may be too easy, the precursor alone first goes on depositing at 400 °C in rev-vdW-DF2. Only bare C atoms and chains become graphite, so any other fragments can jam the face, and delay that by over 100 K. Growth counts as self-limited at 550 to 625 °C in r²SCAN+rVV10, but may not be saturated, since at up to 100 K less the deposit rises steeply with a longer dose.", "rev-vdW-DF2": 0.0, "r²SCAN+rVV10": 0.0, "optB88-vdW": 0.0, "RPBE": 0.0}, {"member": "Al(CH3CH(CH2)CH3)3", "note": "The precursor's carbon has no sink in the model's main runs, so any that stays shuts the face, and limits the growth by assumption. A lack of deposition by the precursor alone, or a window's upper end, is therefore no sign that it's stable. In the other limit, if its carbon can also become graphite with no barrier, which may be too easy, the precursor alone first goes on depositing at 400 °C in rev-vdW-DF2. Only bare C atoms and chains become graphite, so any other fragments can jam the face, and delay that by over 100 K.", "rev-vdW-DF2": 0.0, "r²SCAN+rVV10": 0.0, "optB88-vdW": 0.0, "RPBE": 0.0}, {"member": "Al(N(CH3)2)3 and then H2", "note": "The precursor's carbon has no sink in the model's main runs, so any that stays shuts the face, and limits the growth by assumption. A lack of deposition by the precursor alone, or a window's upper end, is therefore no sign that it's stable. In the other limit, if its carbon can also become graphite with no barrier, which may be too easy, the precursor alone first goes on depositing at 400 °C in rev-vdW-DF2. Only bare C atoms and chains become graphite, so any other fragments can jam the face, and delay that by over 100 K.", "rev-vdW-DF2": 0.0, "r²SCAN+rVV10": 0.0, "optB88-vdW": 0.0, "RPBE": 0.0}, {"member": "AlCl3 and then H2", "note": "The precursor's carbon has no sink in the model's main runs, so any that stays shuts the face, and limits the growth by assumption. A lack of deposition by the precursor alone, or a window's upper end, is therefore no sign that it's stable. In the other limit, if its carbon can also become graphite with no barrier, which may be too easy, the precursor alone first goes on depositing at 400 °C in rev-vdW-DF2. Only bare C atoms and chains become graphite, so any other fragments can jam the face, and delay that by over 100 K.", "rev-vdW-DF2": 0.0, "r²SCAN+rVV10": 0.0, "optB88-vdW": 0.0, "RPBE": 0.0}, {"member": "AlH(CH3)2", "note": "The precursor's carbon has no sink in the model's main runs, so any that stays shuts the face, and limits the growth by assumption. A lack of deposition by the precursor alone, or a window's upper end, is therefore no sign that it's stable. In the other limit, if its carbon can also become graphite with no barrier, which may be too easy, the precursor alone first goes on depositing at 400 °C in rev-vdW-DF2. Only bare C atoms and chains become graphite, so any other fragments can jam the face, and delay that by over 100 K.", "rev-vdW-DF2": 0.0, "r²SCAN+rVV10": 0.0, "optB88-vdW": 0.0, "RPBE": 0.0}, {"member": "AlH3(N(CH3)3)", "note": "The precursor's carbon has no sink in the model's main runs, so any that stays shuts the face, and limits the growth by assumption. A lack of deposition by the precursor alone, or a window's upper end, is therefore no sign that it's stable. In the other limit, if its carbon can also become graphite with no barrier, which may be too easy, the precursor alone first goes on depositing at 400 °C in rev-vdW-DF2. Only bare C atoms and chains become graphite, so any other fragments can jam the face, and delay that by over 100 K.", "rev-vdW-DF2": 0.0, "r²SCAN+rVV10": 0.0, "optB88-vdW": 0.0, "RPBE": 0.0}, {"member": "AlI3 and then H2", "note": "The precursor's carbon has no sink in the model's main runs, so any that stays shuts the face, and limits the growth by assumption. A lack of deposition by the precursor alone, or a window's upper end, is therefore no sign that it's stable. In the other limit, if its carbon can also become graphite with no barrier, which may be too easy, the precursor alone first goes on depositing at 400 °C in rev-vdW-DF2. Only bare C atoms and chains become graphite, so any other fragments can jam the face, and delay that by over 100 K.", "rev-vdW-DF2": 0.0, "r²SCAN+rVV10": 0.0, "optB88-vdW": 0.0, "RPBE": 0.0}], "agreement": {"margin": 25.0, "all methods but RPBE": {"on_each_member's_sign": {"agree": 0, "disagree": 0, "too_close_to_tell": 10}, "on_each_pair's_order": {"agree": 0, "disagree": 0, "too_close_to_tell": 45}}, "all methods": {"on_each_member's_sign": {"agree": 0, "disagree": 0, "too_close_to_tell": 10}, "on_each_pair's_order": {"agree": 0, "disagree": 0, "too_close_to_tell": 45}}, "r²SCAN+rVV10 against rev-vdW-DF2": {"on_each_member's_sign": {"agree": 0, "disagree": 0, "too_close_to_tell": 10}, "on_each_pair's_order": {"agree": 0, "disagree": 0, "too_close_to_tell": 45}, "mean_difference": 0.0, "mean_absolute_difference_as_percent_of_the_mean_size": null, "mean_absolute_difference_in_changes_between_members_as_percent_of_their_mean_size": null}, "optB88-vdW against rev-vdW-DF2": {"on_each_member's_sign": {"agree": 0, "disagree": 0, "too_close_to_tell": 10}, "on_each_pair's_order": {"agree": 0, "disagree": 0, "too_close_to_tell": 45}, "mean_difference": 0.0, "mean_absolute_difference_as_percent_of_the_mean_size": null, "mean_absolute_difference_in_changes_between_members_as_percent_of_their_mean_size": null}, "RPBE against rev-vdW-DF2": {"on_each_member's_sign": {"agree": 0, "disagree": 0, "too_close_to_tell": 10}, "on_each_pair's_order": {"agree": 0, "disagree": 0, "too_close_to_tell": 45}, "mean_difference": 0.0, "mean_absolute_difference_as_percent_of_the_mean_size": null, "mean_absolute_difference_in_changes_between_members_as_percent_of_their_mean_size": null}}}]}